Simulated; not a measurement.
{"formula": "EuAu2Cl8", "space_group": "I422", "property": "magnetic ground state among collinear orders", "method": {"name": "r²SCAN+rVV10", "program": "dft", "known_error": "On compounds whose moments are Eu's in our tests, it told rightly whether a magnet has a net moment or is an antiferromagnet in 40 of 65, gave a net moment to 25 of the 51 antiferromagnets, and gave moments to all 6 that have no magnetic order. Its competing phases and elements may have used any of our builds. Put on one zero, their energies agreed within 0.13 meV per atom in nine of ten, but about one magnetic run in fifty ended in another state."}, "notes": ["The moments are spins alone, and a site's is that within a sphere whose radius is about 0.4 of its atom's shortest bond.", "The values with spin–orbit coupling rest on a further run, with no atom moved and the spins started along c. All the others leave it out.", "r²SCAN can make the volume of a compound of divalent Eu 5% too small."], "caution": "Some of these results are doubtful; see the notes after them.", "structure": {"cell": {"a": 6.795, "c": 12.183}, "sites": [["Eu", "2a", 0, 0, 0], ["Au", "4d", 0, 0.5, 0.25], ["Cl", "16k", 0.1763, 0.3286, 0.8828]], "relaxed_in": "r²SCAN+rVV10", "starting_structure": "a guess, made by putting other elements into another crystal's structure, and relaxing or resizing it with learned potentials"}, "values": {"magnetic_order": "antiferromagnetic", "kind_of_order_is_decided_in_this_method": true, "net_moment_μB_per_formula_unit": 0.0, "site_moments_μB": {"Eu": [6.57, -6.57]}, "with_spin_orbit": {"sizes_of_spin_moments_μB": {"Eu": 6.55}}, "without_it_on_the_same_k_points": {"sizes_of_spin_moments_μB": {"Eu": 6.58}}, "list_of_orders": [{"order": "the ground state's order (spins opposed in none of the Eu–Eu pairs at 6.80 Å and all at 7.76 Å)", "energy_meV_per_magnetic_atom": -6.9}, {"order": "spins opposed in all of the Eu–Eu pairs at 6.80 Å and half at 7.76 Å", "energy_meV_per_magnetic_atom": -2.0}, {"order": "parallel spins", "energy_meV_per_magnetic_atom": 0}]}, "ground_state": {"method": "r²SCAN+rVV10", "program": "dft", "energy_above_hull_meV_per_atom": 5}, "notes_on_the_results": {"notes": ["By their coarse meshes of k-points, the list's energies can be several meV off.", "Spins are parallel out to 6.80 Å, and opposed in all of the Eu–Eu pairs at 7.76 Å and in none at 9.61 Å. The spins form alternating (001) layers, 6.1 Å apart. With its spins parallel, the net moment is 6.86 μB per formula unit, which counts the spin outside the spheres too.", "This is the lowest state found from 11 collinear starts. The list's distances and energies, per Eu, are from rougher runs with fewer k-points, on the structure relaxed from parallel spins. With the full k-points, and relaxed only where that promised a gain, this state lies 7.5 meV per Eu below parallel spins. Relaxing this order promised next to no gain, so its structure is the one to which the parallel start relaxed.", "r²SCAN puts europium's filled 4f states too high, which often closes a gap. In that functional the crystal's electrons nearly fill whole bands, so the real one may well be a semiconductor.", "Spin–orbit coupling takes the ground state's density of states at the Fermi level from 0.55 to 0.81 per eV per atom. So large a change may come from a sharp peak, and is then unreliable.", "r²SCAN+rVV10 can choose the wrong magnetic order in a metal."]}}